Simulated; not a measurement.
{"series": "Pairs of B on a site of Si with a defect on a site of O in zircon-type HfSiO4, at the charge 0", "what_changes": "the partner", "about": "These values are gathered from the members' own records, and the series may have further members that aren't given here. A pair of members is compared in the methods that have both. The methods disagree on it if two put it in opposite orders, each by more than any stated margin, and it's otherwise too close to tell if one is within that margin. Signs are counted likewise. A percentage is null where the mean size is within the margin. Agreement between methods doesn't show that they're right.", "quantities": [{"quantity": "the relaxation volume, in Å³", "methods_and_checks": ["Plane-wave PAW DFT, from supercells' stresses, with each method on its own lattice. Against measurements, and as a share of their mean size, HSE06 missed the volumes of 12 dopants in Si, Ge, GaAs and diamond by 20% on average, the pressure shifts of 16 levels in Si, Ge, GaAs and InP by 19%, and the traceless dipoles of 6 defects in Si and diamond by 26%, with every clear sign right. Most of those levels' shifts are largely the band's own. No other host was checked, and so no oxide or nitride."], "members": [{"member": "F on a site of O", "HSE06": -3.9, "DD-r²SCAN": -3.9, "r²SCAN": -4.0, "HSEsol": -4.1}, {"member": "a vacancy of O", "HSE06": -5.1, "DD-r²SCAN": -5.0, "r²SCAN": -5.1, "HSEsol": -5.1}], "agreement": {"margin": 0.7, "all methods": {"on_each_member's_sign": {"agree": 2, "disagree": 0}, "on_each_pair's_order": {"agree": 1, "disagree": 0}}, "DD-r²SCAN against HSE06": {"on_each_member's_sign": {"agree": 2, "disagree": 0}, "on_each_pair's_order": {"agree": 1, "disagree": 0}, "mean_difference": 0.05, "mean_absolute_difference_as_percent_of_the_mean_size": 1.1, "mean_absolute_difference_in_changes_between_members_as_percent_of_their_mean_size": 8.3}, "r²SCAN against HSE06": {"on_each_member's_sign": {"agree": 2, "disagree": 0}, "on_each_pair's_order": {"agree": 1, "disagree": 0}, "mean_difference": -0.05, "mean_absolute_difference_as_percent_of_the_mean_size": 1.1, "mean_absolute_difference_in_changes_between_members_as_percent_of_their_mean_size": 8.3}, "HSEsol against HSE06": {"on_each_member's_sign": {"agree": 2, "disagree": 0}, "on_each_pair's_order": {"agree": 1, "disagree": 0}, "mean_difference": -0.1, "mean_absolute_difference_as_percent_of_the_mean_size": 2.2, "mean_absolute_difference_in_changes_between_members_as_percent_of_their_mean_size": 16.7}}}]}